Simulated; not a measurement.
{"formula": "BaCa6O(AsO4)4", "space_group": "R-3m", "property": "band gap", "method": {"name": "HSE06, without phonons or spin–orbit coupling, but for the values that name the coupling", "program": "dft"}, "notes": ["Coordinates of k are in the reciprocal axes of the conventional cell."], "structure": {"cell": {"a": 7.249, "c": 25.952}, "sites": [["Ba", "3a", 0, 0, 0], ["Ca", "18h", 0.1535, 0.8465, 0.4373], ["As", "6c", 0, 0, 0.1343], ["As", "6c", 0, 0, 0.3171], ["O", "3b", 0, 0, 0.5], ["O", "6c", 0, 0, 0.1995], ["O", "6c", 0, 0, 0.383], ["O", "18h", 0.1252, 0.8748, 0.707], ["O", "18h", 0.1277, 0.8723, 0.116]], "relaxed_in": "r²SCAN", "starting_structure": "a guess, made by putting other elements into another crystal's structure, and relaxing or resizing it with learned potentials"}, "values": {"band_gap_eV": 4.54, "gap_type": "direct", "valence_top_at": "Γ", "conduction_bottom_at": "Γ", "least_direct_gap_eV": 4.54, "band_gap_with_spin_orbit_eV": 4.53}, "ground_state": {"method": "r²SCAN", "program": "dft", "energy_above_hull_meV_per_atom": 0, "band_gap_eV": 3.5, "magnetic_order": "none"}, "notes_on_the_results": {"notes": ["The valence bands are as high at the zone-boundary point k = (0.5, 0, 0.5), to within 0.01 eV.", "The gap with spin–orbit coupling is HSE06's, less the 0.01 eV that the coupling takes from the gap in r²SCAN on this structure."], "on_the_method": {"known_error": "In our tests on crystals other than halides to which it gave 4 to 6 eV, HSE06 missed 14 measured band gaps by 0.4 eV on average, nearly always too narrow, and 28 edges of absorption by as much, either way."}}, "run_times": {"this_property": ["HSE06 single point with band energies (28 atoms, 16 k-points, bands at 3 k-points): 32 s on 16 vCPUs (AMD EPYC).", "r²SCAN+SOC single point with band energies (28 atoms, 25 k-points, with a search for the band edges over many further k-points): 21 s on 16 vCPUs (AMD EPYC).", "Together these used 14 vCPU-minutes.", "Of these, the runs added for a study of the band edges with spin–orbit coupling (methods run: r²SCAN+SOC) used 5.6 vCPU-minutes.", "A calculation may also rest on runs that weren't added for it."]}}